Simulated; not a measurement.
{"material": "amorphous Si₆₁Mg₃₉ oxide", "family": "silicate, aluminate and oxynitride glasses", "design": {"Al": 0, "Mg": 39, "Sr": 0, "La": 0, "Y": 0, "Sc": 0, "Ta": 0, "Ti": 0, "nitrogen": 0}, "nominal_atomic_percent": {"Si": 23.37, "Mg": 14.94, "O": 61.69}, "method": "One small cell of this glass, which a learned potential quenched from the melt. r²SCAN in the DFT code relaxed the atoms without spin, in a cell whose volume the potential had set, and HSE06 was run on the result. A gap lies between a cell's highest filled and lowest empty levels at Γ, so tail and defect states count. The formation energy is from the elements' crystals and O₂ and N₂ molecules, with no correction. The quench is many orders of magnitude faster than any real melt's, and the glass has no hydrogen or pores, so a deposited film may be denser or lighter. This composition may crystallise or unmix when it is really melted.", "check_against_measurements": "None of these values has been checked against measurements.", "atoms_in_the_cell": {"Mg": 12, "O": 50, "Si": 19}, "shows_crystalline_order": false, "formation_energy_ev_per_atom": -2.918, "r2scan_gap_ev": 4.399, "hse06_gap_ev": 5.498, "relaxation": {"converged": true, "steps": 5, "energy_change_ev": -0.1, "largest_force_left_ev_per_angstrom": 0.012}, "structure_from_the_learned_potential": {"cubic_cell_side_angstrom": 10.247, "positions_angstrom": {"Mg": [[1.742, 0.365, 5.956], [2.395, 1.09, 8.967], [0.584, 6.066, 0.19], [0.286, 4.518, 2.745], [7.634, 9.4, 3.591], [6.186, 0.336, 6.805], [9.423, 9.687, 9.296], [3.726, 10.228, 3.853], [7.923, 1.956, 9.001], [2.507, 4.19, 9.519], [5.359, 9.781, 9.685], [2.508, 4.09, 4.647]], "O": [[5.523, 8.249, 0.857], [5.017, 9.304, 7.783], [8.251, 3.302, 5.056], [5.47, 2.081, 6.76], [2.389, 8.137, 10.192], [0.488, 2.05, 2.139], [8.252, 0.481, 7.758], [9.357, 10.197, 3.117], [7.524, 0.014, 5.365], [1.176, 9.918, 8.42], [3.811, 4.037, 2.993], [7.721, 7.618, 2.074], [2.608, 5.337, 0.844], [3.534, 0.168, 0.056], [4.183, 3.208, 8.753], [4.606, 1.525, 3.158], [1.688, 0.449, 3.948], [10.141, 6.526, 1.965], [3.528, 3.945, 6.213], [2.807, 1.602, 7.139], [8.429, 5.206, 3.291], [1.146, 5.262, 8.601], [4.859, 7.234, 6.189], [9.973, 6.323, 6.448], [9.702, 9.023, 6.276], [5.671, 8.856, 3.461], [1.183, 9.953, 1.433], [10.131, 4.098, 0.814], [6.831, 3.713, 9.353], [9.937, 1.369, 5.892], [9.429, 1.542, 10.073], [8.761, 5.349, 8.59], [0.137, 7.716, 9.112], [3.399, 9.447, 5.652], [1.647, 2.512, 9.975], [6.543, 5.412, 5.109], [8.952, 7.572, 4.266], [2.671, 7.875, 7.619], [7.542, 7.459, 6.426], [4.397, 6.529, 2.524], [6.39, 3.554, 3.186], [7.655, 8.934, 9.904], [5.039, 3.128, 0.982], [9.934, 3.712, 7.019], [3.414, 8.933, 2.265], [6.24, 5.639, 7.744], [1.96, 5.538, 3.411], [6.973, 6.249, 10.218], [0.612, 3.528, 4.536], [6.085, 1.344, 9.515]], "Si": [[2.605, 9.418, 0.921], [6.25, 6.443, 6.335], [10.103, 5.207, 7.665], [8.868, 6.747, 2.854], [4.033, 2.694, 7.04], [8.835, 0.188, 6.265], [3.979, 8.477, 6.81], [4.983, 2.944, 2.617], [7.343, 4.339, 4.194], [9.772, 3.003, 5.572], [1.58, 8.353, 8.75], [7.213, 5.277, 8.959], [5.465, 2.801, 9.728], [9.079, 7.553, 5.901], [7.092, 7.756, 0.554], [0.555, 0.513, 2.769], [0.254, 2.532, 0.569], [3.162, 5.449, 2.347], [4.828, 8.075, 2.367]]}}, "structure_relaxed_by_dft": {"cubic_cell_side_angstrom": 10.247, "positions_angstrom": {"Mg": [[1.768, 0.387, 5.954], [2.379, 1.109, 8.96], [0.581, 6.048, 0.185], [0.28, 4.483, 2.731], [7.644, 9.423, 3.564], [6.177, 0.37, 6.791], [9.451, 9.694, 9.309], [3.72, 10.225, 3.844], [7.956, 1.956, 9.014], [2.517, 4.178, 9.483], [5.357, 9.783, 9.669], [2.496, 4.227, 4.707]], "O": [[5.543, 8.257, 0.854], [5.04, 9.298, 7.775], [8.253, 3.279, 5.053], [5.433, 2.091, 6.692], [2.377, 8.14, 10.199], [0.48, 2.082, 2.16], [8.261, 0.493, 7.738], [9.368, 10.2, 3.091], [7.518, 0.016, 5.35], [1.172, 9.912, 8.435], [3.79, 4.022, 2.989], [7.734, 7.646, 2.089], [2.609, 5.313, 0.811], [3.545, 0.172, 0.023], [4.188, 3.182, 8.76], [4.636, 1.501, 3.158], [1.695, 0.465, 3.953], [10.119, 6.507, 1.962], [3.527, 4.015, 6.262], [2.788, 1.642, 7.133], [8.41, 5.199, 3.31], [1.127, 5.238, 8.591], [4.854, 7.233, 6.166], [9.966, 6.286, 6.435], [9.679, 8.998, 6.281], [5.679, 8.83, 3.462], [1.21, 10.0, 1.42], [10.108, 4.104, 0.796], [6.831, 3.715, 9.353], [9.942, 1.346, 5.857], [9.448, 1.525, 10.093], [8.736, 5.335, 8.562], [0.142, 7.706, 9.116], [3.43, 9.468, 5.665], [1.643, 2.522, 9.981], [6.529, 5.362, 5.172], [8.947, 7.557, 4.271], [2.682, 7.886, 7.631], [7.536, 7.424, 6.446], [4.379, 6.526, 2.499], [6.366, 3.546, 3.222], [7.684, 8.932, 9.919], [5.066, 3.096, 0.991], [9.922, 3.672, 7.036], [3.439, 8.955, 2.252], [6.184, 5.673, 7.797], [1.948, 5.552, 3.369], [7.017, 6.25, 0.005], [0.619, 3.556, 4.563], [6.112, 1.341, 9.482]], "Si": [[2.622, 9.429, 0.907], [6.232, 6.429, 6.36], [10.085, 5.177, 7.661], [8.86, 6.729, 2.858], [4.02, 2.723, 7.031], [8.832, 0.176, 6.251], [3.989, 8.482, 6.817], [4.97, 2.933, 2.628], [7.332, 4.326, 4.219], [9.774, 2.99, 5.568], [1.577, 8.352, 8.756], [7.2, 5.281, 8.979], [5.468, 2.79, 9.728], [9.064, 7.522, 5.903], [7.112, 7.767, 0.568], [0.567, 0.531, 2.769], [0.255, 2.545, 0.578], [3.155, 5.431, 2.316], [4.828, 8.069, 2.36]]}}, "run_times": ["a learned potential's quench at 7 K/ps in LAMMPS, 4 melts to a run, 4 runs (399 to 402 atoms): 3,053 to 4,544 s each on 4 vCPUs (AMD EPYC).", "a learned potential's quench of 6 small cells in LAMMPS (81 atoms): 184 s on 4 vCPUs (AMD EPYC).", "r²SCAN relaxation, 6 runs (78 to 81 atoms): 29 to 46 s each on 16 vCPUs (Intel Xeon).", "r²SCAN single point, 6 runs (78 to 81 atoms): 7 to 11 s each on 16 vCPUs (Intel Xeon).", "HSE06 single point, 6 runs (78 to 81 atoms): 17 to 38 s each on 16 vCPUs (Intel Xeon)."]}